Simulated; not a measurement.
{"formula": "Sr2Y3Sn4", "space_group": "P2_1/c", "property": "Bader charges", "method": {"name": "r²SCAN, with Bader's analysis of the density", "program": "our DFT code", "known_error": "In our tests on over 100 crystals, our DFT code's and VASP's mean charges of an element differed by 0.01 e in the median, and by about 0.3 e at most, in perchlorates, where our DFT code's match a calculation with all the electrons."}, "notes": ["A Bader charge is not an oxidation state: in a salt it's usually smaller, and in an alloy it also counts how the atoms share the space.", "Our own script averages the atoms' charges, and gives any maximum of the density on a bond between two like atoms of a non-metal or metalloid to those atoms.", "Electrons between the atoms, as in an electride, count as an atom's unless the density has a maximum there.", "The values leave out spin–orbit coupling."], "caution": "The crystal's structure or ground state is in some doubt; see the notes after the results.", "values": {"mean_charges_e": {"Sr": 1.34, "Y": 1.54, "Sn": -1.83}, "mean_basin_volumes_Å3": {"Sr": 21.5, "Y": 18.9, "Sn": 44.6}}, "structure": {"cell": {"a": 8.405, "b": 8.548, "c": 8.118, "beta": 107.39}, "sites": [["Sr", "4e", 0.3087, 0.1781, 0.4334], ["Y", "2a", 0, 0, 0], ["Y", "4e", 0.2527, 0.6689, 0.2468], ["Sn", "4e", -0.0007, 0.1267, 0.6329], ["Sn", "4e", 0.4142, 0.5381, 0.6326]], "relaxed_in": "r²SCAN", "starting_structure": "a guess, made by putting other elements into another crystal's structure, and relaxing or resizing it with learned potentials"}, "ground_state": {"method": "r²SCAN", "program": "our DFT code", "energy_above_hull_meV_per_atom": 0, "magnetic_order": "ferromagnetic", "kind_of_order_is_decided_in_this_method": false}, "notes_on_the_results": {"notes": ["The remaining notes are on the crystal's structure and ground state.", "The magnetic order is undecided, since the lowest states are too close to rank with confidence. DFT often gives a metal weak moments that the real one lacks, so this one's may not be real."]}, "run_times": {"this_property": ["Our DFT code, r²SCAN single point with Bader charges (18 atoms, 180 k-points, spin-polarised): 79 s on 16 vCPUs (AMD EPYC)."]}}